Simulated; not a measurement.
{"series": "Thermal ALD from Ti(N(CH3)2)2Cl2 and Al(N(CH3)2)3 and then H2", "what_changes": "the film or its face", "about": "These values are gathered from the members' own records, and the series may have further members that aren't given here. A pair of members is compared in the methods that have both. The methods disagree on it if two put it in opposite orders, each by more than any stated margin, and it's otherwise too close to tell if one is within that margin. Signs are counted likewise. A percentage is null where the mean size is within the margin. Agreement between methods doesn't show that they're right.", "quantities": [{"quantity": "the lowest temperature at which the precursor by itself goes on depositing its metal, or a carbide, nitride, oxide or phosphide of it, in K", "methods_and_checks": ["Our own mean-field simulations of thermal ALD on one face of the film, every 25 °C from 50 to 650 °C, with rate constants from plane-wave DFT: rev-vdW-DF2's structures and vibrations, and each functional's single points. Doses are 10 Pa of the precursor for 2 s and 100 Pa of each co-reactant for 10 s. optB88-vdW is close kin to rev-vdW-DF2, and RPBE has no dispersion, which can give a molecule a false barrier to landing. The model has only the film's own surface and buries free carbon only where a quantity says so, so it can miss the decomposition that ends a real window. It assumes that by-products never return, so that an uphill cycle can run, that a dose of Si or B limits itself, and that just one layer of a compound film can react in a cycle, and mixes freely. It also assumes that H and a co-reactant's own species don't crowd the precursor's, though in DFT's layers they do. Many windows rest on that, so a note gives rev-vdW-DF2's value with shared crowding where it differs. Each cycle has its own list of steps, whose choice can change a carbon-bearing precursor's growth hundreds of times, and decide whether there is any. A full layer can jam, since a step's products need their whole size in it, which can give a false lack of growth. Growth can be very sensitive to those sizes: making one residue 7% smaller cut one cycle's a hundredfold, and giving fragments that differ only in H their own sizes, in place of one, moved some onsets by over 200 K, in several functionals alike. Growth counts as the film's where it's near its composition, the precursor doesn't go on depositing with its residues, and no one foreign solid stays favoured, with over one atom a nm² of its foreign elements on the face, through all the doses (in unlimited growth, the precursor's) of the last cycle, or of most of the last ones where they swing. One usually is after some dose, so a real film may be impure. Growth doesn't count as self-limited where a longer dose of the precursor, or of a co-reactant with Al or Zn, was found to raise the deposit steeply, to several layers. All four functionals put every checked deposition from a halide, a carbonyl or RuO4 too far uphill, by about half of its enthalpy's mean size, so a lack of growth, or etching, may be false even where they agree. This model missed our pass mark against published processes (70% of each outcome right, and temperatures within 50 K, better than guessing their median and 75% in order). So did an earlier version, whose cases guided its changes. It ran at its own doses, on flat faces, and is fitted to no case, but wasn't built blind to any. Growth counted, self-limited or not, at any temperature that the paper tried, unless one foreign solid stayed favoured. The figures are rev-vdW-DF2's. Its new cases are too few for a pass. Of 6 processes that grew the metal, it grew it in 3, but all of those are just old cases with one more dose. In 6 that grew an oxide or a nitride, it grew no metal, but nothing else either. For 7 precursors, its temperatures of decomposition were a mean 219 K from the published ones (42% of the absolute temperature; +162 K with its sign), or 120 K (23%; +40 K) if their carbon can become graphite, against 85 K for guessing their median. Many of the published ones are only upper bounds, and one is disputed. On the old cases, which are no test of the changes, it grew the metal in 19 of the 24 that did (RPBE in 4, and rev-vdW-DF2 in 2 if every adsorbate crowds every other), and wrongly in 3 of the 11 that didn't. It was off by 78 K (16%; +58 K) in 18 lowest reported temperatures of growth, against 47 K for guessing, and by 267 K (50%; +255 K) in 8 of decomposition, or 126 K (24%; +37 K) with graphite, against 86 K. Temperatures outside 50 to 650 °C count as those ends, and without graphite 9 of the 15 precursors didn't decompose below 650 °C. Most of the processes that grew the metal burn the ligands of Ru, Rh or Ir, and none confirms the model's growth from a chloride, or of a silicide or an aluminide. The model also missed our pass mark on published processes for Co, Cu, Ni, Pt, W and four nitrides, with no silicide or aluminide among them. They were listed beforehand, but the model was then changed after runs on closely related cycles, and a few weren't calculated. In rev-vdW-DF2 it grew the metal in 13 of 15 that did (7 if every adsorbate crowds every other, and 4 in RPBE), though two of those were only a Cu precursor's own decomposition. The count stayed at 13 until more of nitrogen's steps were added, which made it 14, but that came after these results had been seen, so the gain is no test. It grew the metal in just 2 of 12 more that had been set aside as poorer tests. It grew a conducting nitride in 2 of 10 that did, and only from 450 °C. Of 28 that gave an oxide, another nitride or nothing, it wrongly grew the conductor in 11 (4 with that crowding), and nothing in 14. With O₂ or O₃ as the only co-reactant, all 12 processes of Co, Cu, Ni and W really gave oxides, but it gave the metal in 7. It was off by a mean 122 K (23% of the absolute temperature; +89 K with its sign) in 11 lowest reported temperatures of growth, most of all on the nitrides, against 79 K for guessing their median. In 11 temperatures of decomposition, many only bounds and none on Cu or Ni, it was off by 264 K (51%; +264 K), or 135 K (26%; +84 K) with graphite, against 66 K. Those figures count as 650 °C the 2 that didn't grow below that, and the 7 that didn't decompose (1 with graphite)."], "members": [{"member": "Al₃Ti(110)", "note": "No temperature can be given in RPBE. Any metal from the precursor by itself grows at this compound face's rates, though it would soon cover the face, so such growth may be false. The precursor's carbon has no sink in the model's main runs, so any that stays shuts the face, and limits the growth by assumption. A lack of deposition by the precursor alone, or a window's upper end, is therefore no sign that it's stable. In the other limit, if its carbon can also become graphite with no barrier, which may be too easy, the precursor alone first goes on depositing at 300 °C in rev-vdW-DF2. Only bare C atoms and chains become graphite, so any other fragments can jam the face, and delay that by over 100 K. Near or below the simulated amounts of C* and N*, DFT's layers rebuild the face or react, so their saturation is unsure, and a real face may go on reacting.", "rev-vdW-DF2": 598.0, "r²SCAN+rVV10": 623.0, "optB88-vdW": 598.0}, {"member": "γ-TiAl(110)", "note": "No temperature can be given in r²SCAN+rVV10 and RPBE. With shared crowding, 648 K. Any metal from the precursor by itself grows at this compound face's rates, though it would soon cover the face, so such growth may be false. The precursor's carbon has no sink in the model's main runs, so any that stays shuts the face, and limits the growth by assumption. A lack of deposition by the precursor alone, or a window's upper end, is therefore no sign that it's stable. In the other limit, if its carbon can also become graphite with no barrier, which may be too easy, the precursor alone first goes on depositing at 400 °C in rev-vdW-DF2. Only bare C atoms and chains become graphite, so any other fragments can jam the face, and delay that by over 100 K. Near or below the simulated amounts of C* and N*, DFT's layers rebuild the face or react, so their saturation is unsure, and a real face may go on reacting.", "rev-vdW-DF2": 873.0, "optB88-vdW": 773.0}], "agreement": {"margin": 25.0, "all methods": {"on_each_member's_sign": {"agree": 2, "disagree": 0}, "on_each_pair's_order": {"agree": 1, "disagree": 0}}, "optB88-vdW against rev-vdW-DF2": {"on_each_member's_sign": {"agree": 2, "disagree": 0}, "on_each_pair's_order": {"agree": 1, "disagree": 0}, "mean_difference": -50.0, "mean_absolute_difference_as_percent_of_the_mean_size": 6.8, "mean_absolute_difference_in_changes_between_members_as_percent_of_their_mean_size": 36.4}}}, {"quantity": "the lowest temperature at which one dose of the precursor by itself leaves a C atom a nm² in broken ligands, in K", "methods_and_checks": ["Our own mean-field simulations of thermal ALD on one face of the film, every 25 °C from 50 to 650 °C, with rate constants from plane-wave DFT: rev-vdW-DF2's structures and vibrations, and each functional's single points. Doses are 10 Pa of the precursor for 2 s and 100 Pa of each co-reactant for 10 s. optB88-vdW is close kin to rev-vdW-DF2, and RPBE has no dispersion, which can give a molecule a false barrier to landing. The model has only the film's own surface and buries free carbon only where a quantity says so, so it can miss the decomposition that ends a real window. It assumes that by-products never return, so that an uphill cycle can run, that a dose of Si or B limits itself, and that just one layer of a compound film can react in a cycle, and mixes freely. It also assumes that H and a co-reactant's own species don't crowd the precursor's, though in DFT's layers they do. Many windows rest on that, so a note gives rev-vdW-DF2's value with shared crowding where it differs. Each cycle has its own list of steps, whose choice can change a carbon-bearing precursor's growth hundreds of times, and decide whether there is any. A full layer can jam, since a step's products need their whole size in it, which can give a false lack of growth. Growth can be very sensitive to those sizes: making one residue 7% smaller cut one cycle's a hundredfold, and giving fragments that differ only in H their own sizes, in place of one, moved some onsets by over 200 K, in several functionals alike. Growth counts as the film's where it's near its composition, the precursor doesn't go on depositing with its residues, and no one foreign solid stays favoured, with over one atom a nm² of its foreign elements on the face, through all the doses (in unlimited growth, the precursor's) of the last cycle, or of most of the last ones where they swing. One usually is after some dose, so a real film may be impure. Growth doesn't count as self-limited where a longer dose of the precursor, or of a co-reactant with Al or Zn, was found to raise the deposit steeply, to several layers. All four functionals put every checked deposition from a halide, a carbonyl or RuO4 too far uphill, by about half of its enthalpy's mean size, so a lack of growth, or etching, may be false even where they agree. This model missed our pass mark against published processes (70% of each outcome right, and temperatures within 50 K, better than guessing their median and 75% in order). So did an earlier version, whose cases guided its changes. It ran at its own doses, on flat faces, and is fitted to no case, but wasn't built blind to any. Growth counted, self-limited or not, at any temperature that the paper tried, unless one foreign solid stayed favoured. The figures are rev-vdW-DF2's. Its new cases are too few for a pass. Of 6 processes that grew the metal, it grew it in 3, but all of those are just old cases with one more dose. In 6 that grew an oxide or a nitride, it grew no metal, but nothing else either. For 7 precursors, its temperatures of decomposition were a mean 219 K from the published ones (42% of the absolute temperature; +162 K with its sign), or 120 K (23%; +40 K) if their carbon can become graphite, against 85 K for guessing their median. Many of the published ones are only upper bounds, and one is disputed. On the old cases, which are no test of the changes, it grew the metal in 19 of the 24 that did (RPBE in 4, and rev-vdW-DF2 in 2 if every adsorbate crowds every other), and wrongly in 3 of the 11 that didn't. It was off by 78 K (16%; +58 K) in 18 lowest reported temperatures of growth, against 47 K for guessing, and by 267 K (50%; +255 K) in 8 of decomposition, or 126 K (24%; +37 K) with graphite, against 86 K. Temperatures outside 50 to 650 °C count as those ends, and without graphite 9 of the 15 precursors didn't decompose below 650 °C. Most of the processes that grew the metal burn the ligands of Ru, Rh or Ir, and none confirms the model's growth from a chloride, or of a silicide or an aluminide. The model also missed our pass mark on published processes for Co, Cu, Ni, Pt, W and four nitrides, with no silicide or aluminide among them. They were listed beforehand, but the model was then changed after runs on closely related cycles, and a few weren't calculated. In rev-vdW-DF2 it grew the metal in 13 of 15 that did (7 if every adsorbate crowds every other, and 4 in RPBE), though two of those were only a Cu precursor's own decomposition. The count stayed at 13 until more of nitrogen's steps were added, which made it 14, but that came after these results had been seen, so the gain is no test. It grew the metal in just 2 of 12 more that had been set aside as poorer tests. It grew a conducting nitride in 2 of 10 that did, and only from 450 °C. Of 28 that gave an oxide, another nitride or nothing, it wrongly grew the conductor in 11 (4 with that crowding), and nothing in 14. With O₂ or O₃ as the only co-reactant, all 12 processes of Co, Cu, Ni and W really gave oxides, but it gave the metal in 7. It was off by a mean 122 K (23% of the absolute temperature; +89 K with its sign) in 11 lowest reported temperatures of growth, most of all on the nitrides, against 79 K for guessing their median. In 11 temperatures of decomposition, many only bounds and none on Cu or Ni, it was off by 264 K (51%; +264 K), or 135 K (26%; +84 K) with graphite, against 66 K. Those figures count as 650 °C the 2 that didn't grow below that, and the 7 that didn't decompose (1 with graphite)."], "members": [{"member": "Al₃Ti(110)", "note": "None up to 923 K in RPBE. Perhaps lower in rev-vdW-DF2, r²SCAN+rVV10 and optB88-vdW. With shared crowding, 398 K. Any metal from the precursor by itself grows at this compound face's rates, though it would soon cover the face, so such growth may be false. The precursor's carbon has no sink in the model's main runs, so any that stays shuts the face, and limits the growth by assumption. A lack of deposition by the precursor alone, or a window's upper end, is therefore no sign that it's stable. In the other limit, if its carbon can also become graphite with no barrier, which may be too easy, the precursor alone first goes on depositing at 300 °C in rev-vdW-DF2. Only bare C atoms and chains become graphite, so any other fragments can jam the face, and delay that by over 100 K. Near or below the simulated amounts of C* and N*, DFT's layers rebuild the face or react, so their saturation is unsure, and a real face may go on reacting.", "rev-vdW-DF2": 323.0, "r²SCAN+rVV10": 323.0, "optB88-vdW": 323.0}, {"member": "γ-TiAl(110)", "note": "None up to 923 K in RPBE. Perhaps lower in rev-vdW-DF2, r²SCAN+rVV10 and optB88-vdW. Any metal from the precursor by itself grows at this compound face's rates, though it would soon cover the face, so such growth may be false. The precursor's carbon has no sink in the model's main runs, so any that stays shuts the face, and limits the growth by assumption. A lack of deposition by the precursor alone, or a window's upper end, is therefore no sign that it's stable. In the other limit, if its carbon can also become graphite with no barrier, which may be too easy, the precursor alone first goes on depositing at 400 °C in rev-vdW-DF2. Only bare C atoms and chains become graphite, so any other fragments can jam the face, and delay that by over 100 K. Near or below the simulated amounts of C* and N*, DFT's layers rebuild the face or react, so their saturation is unsure, and a real face may go on reacting.", "rev-vdW-DF2": 323.0, "r²SCAN+rVV10": 323.0, "optB88-vdW": 323.0}], "agreement": {"margin": 25.0, "all methods": {"on_each_member's_sign": {"agree": 2, "disagree": 0}, "on_each_pair's_order": {"agree": 0, "disagree": 0, "too_close_to_tell": 1}}, "r²SCAN+rVV10 against rev-vdW-DF2": {"on_each_member's_sign": {"agree": 2, "disagree": 0}, "on_each_pair's_order": {"agree": 0, "disagree": 0, "too_close_to_tell": 1}, "mean_difference": 0.0, "mean_absolute_difference_as_percent_of_the_mean_size": 0.0, "mean_absolute_difference_in_changes_between_members_as_percent_of_their_mean_size": null}, "optB88-vdW against rev-vdW-DF2": {"on_each_member's_sign": {"agree": 2, "disagree": 0}, "on_each_pair's_order": {"agree": 0, "disagree": 0, "too_close_to_tell": 1}, "mean_difference": 0.0, "mean_absolute_difference_as_percent_of_the_mean_size": 0.0, "mean_absolute_difference_in_changes_between_members_as_percent_of_their_mean_size": null}}}, {"quantity": "the lowest temperature at which the precursor by itself goes on depositing if its carbon can also become graphite with no barrier, in K", "methods_and_checks": ["Our own mean-field simulations of thermal ALD on one face of the film, every 25 °C from 50 to 650 °C, with rate constants from plane-wave DFT: rev-vdW-DF2's structures and vibrations, and each functional's single points. Doses are 10 Pa of the precursor for 2 s and 100 Pa of each co-reactant for 10 s. optB88-vdW is close kin to rev-vdW-DF2, and RPBE has no dispersion, which can give a molecule a false barrier to landing. The model has only the film's own surface and buries free carbon only where a quantity says so, so it can miss the decomposition that ends a real window. It assumes that by-products never return, so that an uphill cycle can run, that a dose of Si or B limits itself, and that just one layer of a compound film can react in a cycle, and mixes freely. It also assumes that H and a co-reactant's own species don't crowd the precursor's, though in DFT's layers they do. Many windows rest on that, so a note gives rev-vdW-DF2's value with shared crowding where it differs. Each cycle has its own list of steps, whose choice can change a carbon-bearing precursor's growth hundreds of times, and decide whether there is any. A full layer can jam, since a step's products need their whole size in it, which can give a false lack of growth. Growth can be very sensitive to those sizes: making one residue 7% smaller cut one cycle's a hundredfold, and giving fragments that differ only in H their own sizes, in place of one, moved some onsets by over 200 K, in several functionals alike. Growth counts as the film's where it's near its composition, the precursor doesn't go on depositing with its residues, and no one foreign solid stays favoured, with over one atom a nm² of its foreign elements on the face, through all the doses (in unlimited growth, the precursor's) of the last cycle, or of most of the last ones where they swing. One usually is after some dose, so a real film may be impure. Growth doesn't count as self-limited where a longer dose of the precursor, or of a co-reactant with Al or Zn, was found to raise the deposit steeply, to several layers. All four functionals put every checked deposition from a halide, a carbonyl or RuO4 too far uphill, by about half of its enthalpy's mean size, so a lack of growth, or etching, may be false even where they agree. This model missed our pass mark against published processes (70% of each outcome right, and temperatures within 50 K, better than guessing their median and 75% in order). So did an earlier version, whose cases guided its changes. It ran at its own doses, on flat faces, and is fitted to no case, but wasn't built blind to any. Growth counted, self-limited or not, at any temperature that the paper tried, unless one foreign solid stayed favoured. The figures are rev-vdW-DF2's. Its new cases are too few for a pass. Of 6 processes that grew the metal, it grew it in 3, but all of those are just old cases with one more dose. In 6 that grew an oxide or a nitride, it grew no metal, but nothing else either. For 7 precursors, its temperatures of decomposition were a mean 219 K from the published ones (42% of the absolute temperature; +162 K with its sign), or 120 K (23%; +40 K) if their carbon can become graphite, against 85 K for guessing their median. Many of the published ones are only upper bounds, and one is disputed. On the old cases, which are no test of the changes, it grew the metal in 19 of the 24 that did (RPBE in 4, and rev-vdW-DF2 in 2 if every adsorbate crowds every other), and wrongly in 3 of the 11 that didn't. It was off by 78 K (16%; +58 K) in 18 lowest reported temperatures of growth, against 47 K for guessing, and by 267 K (50%; +255 K) in 8 of decomposition, or 126 K (24%; +37 K) with graphite, against 86 K. Temperatures outside 50 to 650 °C count as those ends, and without graphite 9 of the 15 precursors didn't decompose below 650 °C. Most of the processes that grew the metal burn the ligands of Ru, Rh or Ir, and none confirms the model's growth from a chloride, or of a silicide or an aluminide. The model also missed our pass mark on published processes for Co, Cu, Ni, Pt, W and four nitrides, with no silicide or aluminide among them. They were listed beforehand, but the model was then changed after runs on closely related cycles, and a few weren't calculated. In rev-vdW-DF2 it grew the metal in 13 of 15 that did (7 if every adsorbate crowds every other, and 4 in RPBE), though two of those were only a Cu precursor's own decomposition. The count stayed at 13 until more of nitrogen's steps were added, which made it 14, but that came after these results had been seen, so the gain is no test. It grew the metal in just 2 of 12 more that had been set aside as poorer tests. It grew a conducting nitride in 2 of 10 that did, and only from 450 °C. Of 28 that gave an oxide, another nitride or nothing, it wrongly grew the conductor in 11 (4 with that crowding), and nothing in 14. With O₂ or O₃ as the only co-reactant, all 12 processes of Co, Cu, Ni and W really gave oxides, but it gave the metal in 7. It was off by a mean 122 K (23% of the absolute temperature; +89 K with its sign) in 11 lowest reported temperatures of growth, most of all on the nitrides, against 79 K for guessing their median. In 11 temperatures of decomposition, many only bounds and none on Cu or Ni, it was off by 264 K (51%; +264 K), or 135 K (26%; +84 K) with graphite, against 66 K. Those figures count as 650 °C the 2 that didn't grow below that, and the 7 that didn't decompose (1 with graphite)."], "members": [{"member": "Al₃Ti(110)", "note": "No temperature can be given in RPBE. Any metal from the precursor by itself grows at this compound face's rates, though it would soon cover the face, so such growth may be false. The precursor's carbon has no sink in the model's main runs, so any that stays shuts the face, and limits the growth by assumption. A lack of deposition by the precursor alone, or a window's upper end, is therefore no sign that it's stable. In the other limit, if its carbon can also become graphite with no barrier, which may be too easy, the precursor alone first goes on depositing at 300 °C in rev-vdW-DF2. Only bare C atoms and chains become graphite, so any other fragments can jam the face, and delay that by over 100 K. Near or below the simulated amounts of C* and N*, DFT's layers rebuild the face or react, so their saturation is unsure, and a real face may go on reacting.", "rev-vdW-DF2": 573.0, "r²SCAN+rVV10": 598.0, "optB88-vdW": 573.0}, {"member": "γ-TiAl(110)", "note": "No temperature can be given in RPBE. With shared crowding, 623 K. Any metal from the precursor by itself grows at this compound face's rates, though it would soon cover the face, so such growth may be false. The precursor's carbon has no sink in the model's main runs, so any that stays shuts the face, and limits the growth by assumption. A lack of deposition by the precursor alone, or a window's upper end, is therefore no sign that it's stable. In the other limit, if its carbon can also become graphite with no barrier, which may be too easy, the precursor alone first goes on depositing at 400 °C in rev-vdW-DF2. Only bare C atoms and chains become graphite, so any other fragments can jam the face, and delay that by over 100 K. Near or below the simulated amounts of C* and N*, DFT's layers rebuild the face or react, so their saturation is unsure, and a real face may go on reacting.", "rev-vdW-DF2": 673.0, "r²SCAN+rVV10": 798.0, "optB88-vdW": 648.0}], "agreement": {"margin": 25.0, "all methods": {"on_each_member's_sign": {"agree": 2, "disagree": 0}, "on_each_pair's_order": {"agree": 1, "disagree": 0}}, "r²SCAN+rVV10 against rev-vdW-DF2": {"on_each_member's_sign": {"agree": 2, "disagree": 0}, "on_each_pair's_order": {"agree": 1, "disagree": 0}, "mean_difference": 75.0, "mean_absolute_difference_as_percent_of_the_mean_size": 12.0, "mean_absolute_difference_in_changes_between_members_as_percent_of_their_mean_size": 100.0}, "optB88-vdW against rev-vdW-DF2": {"on_each_member's_sign": {"agree": 2, "disagree": 0}, "on_each_pair's_order": {"agree": 1, "disagree": 0}, "mean_difference": -12.5, "mean_absolute_difference_as_percent_of_the_mean_size": 2.0, "mean_absolute_difference_in_changes_between_members_as_percent_of_their_mean_size": 25.0}}}, {"quantity": "the width of the film's window of self-limited growth up to 400 °C, in K (25 for each temperature in it)", "methods_and_checks": ["Our own mean-field simulations of thermal ALD on one face of the film, every 25 °C from 50 to 650 °C, with rate constants from plane-wave DFT: rev-vdW-DF2's structures and vibrations, and each functional's single points. Doses are 10 Pa of the precursor for 2 s and 100 Pa of each co-reactant for 10 s. optB88-vdW is close kin to rev-vdW-DF2, and RPBE has no dispersion, which can give a molecule a false barrier to landing. The model has only the film's own surface and buries free carbon only where a quantity says so, so it can miss the decomposition that ends a real window. It assumes that by-products never return, so that an uphill cycle can run, that a dose of Si or B limits itself, and that just one layer of a compound film can react in a cycle, and mixes freely. It also assumes that H and a co-reactant's own species don't crowd the precursor's, though in DFT's layers they do. Many windows rest on that, so a note gives rev-vdW-DF2's value with shared crowding where it differs. Each cycle has its own list of steps, whose choice can change a carbon-bearing precursor's growth hundreds of times, and decide whether there is any. A full layer can jam, since a step's products need their whole size in it, which can give a false lack of growth. Growth can be very sensitive to those sizes: making one residue 7% smaller cut one cycle's a hundredfold, and giving fragments that differ only in H their own sizes, in place of one, moved some onsets by over 200 K, in several functionals alike. Growth counts as the film's where it's near its composition, the precursor doesn't go on depositing with its residues, and no one foreign solid stays favoured, with over one atom a nm² of its foreign elements on the face, through all the doses (in unlimited growth, the precursor's) of the last cycle, or of most of the last ones where they swing. One usually is after some dose, so a real film may be impure. Growth doesn't count as self-limited where a longer dose of the precursor, or of a co-reactant with Al or Zn, was found to raise the deposit steeply, to several layers. All four functionals put every checked deposition from a halide, a carbonyl or RuO4 too far uphill, by about half of its enthalpy's mean size, so a lack of growth, or etching, may be false even where they agree. This model missed our pass mark against published processes (70% of each outcome right, and temperatures within 50 K, better than guessing their median and 75% in order). So did an earlier version, whose cases guided its changes. It ran at its own doses, on flat faces, and is fitted to no case, but wasn't built blind to any. Growth counted, self-limited or not, at any temperature that the paper tried, unless one foreign solid stayed favoured. The figures are rev-vdW-DF2's. Its new cases are too few for a pass. Of 6 processes that grew the metal, it grew it in 3, but all of those are just old cases with one more dose. In 6 that grew an oxide or a nitride, it grew no metal, but nothing else either. For 7 precursors, its temperatures of decomposition were a mean 219 K from the published ones (42% of the absolute temperature; +162 K with its sign), or 120 K (23%; +40 K) if their carbon can become graphite, against 85 K for guessing their median. Many of the published ones are only upper bounds, and one is disputed. On the old cases, which are no test of the changes, it grew the metal in 19 of the 24 that did (RPBE in 4, and rev-vdW-DF2 in 2 if every adsorbate crowds every other), and wrongly in 3 of the 11 that didn't. It was off by 78 K (16%; +58 K) in 18 lowest reported temperatures of growth, against 47 K for guessing, and by 267 K (50%; +255 K) in 8 of decomposition, or 126 K (24%; +37 K) with graphite, against 86 K. Temperatures outside 50 to 650 °C count as those ends, and without graphite 9 of the 15 precursors didn't decompose below 650 °C. Most of the processes that grew the metal burn the ligands of Ru, Rh or Ir, and none confirms the model's growth from a chloride, or of a silicide or an aluminide. The model also missed our pass mark on published processes for Co, Cu, Ni, Pt, W and four nitrides, with no silicide or aluminide among them. They were listed beforehand, but the model was then changed after runs on closely related cycles, and a few weren't calculated. In rev-vdW-DF2 it grew the metal in 13 of 15 that did (7 if every adsorbate crowds every other, and 4 in RPBE), though two of those were only a Cu precursor's own decomposition. The count stayed at 13 until more of nitrogen's steps were added, which made it 14, but that came after these results had been seen, so the gain is no test. It grew the metal in just 2 of 12 more that had been set aside as poorer tests. It grew a conducting nitride in 2 of 10 that did, and only from 450 °C. Of 28 that gave an oxide, another nitride or nothing, it wrongly grew the conductor in 11 (4 with that crowding), and nothing in 14. With O₂ or O₃ as the only co-reactant, all 12 processes of Co, Cu, Ni and W really gave oxides, but it gave the metal in 7. It was off by a mean 122 K (23% of the absolute temperature; +89 K with its sign) in 11 lowest reported temperatures of growth, most of all on the nitrides, against 79 K for guessing their median. In 11 temperatures of decomposition, many only bounds and none on Cu or Ni, it was off by 264 K (51%; +264 K), or 135 K (26%; +84 K) with graphite, against 66 K. Those figures count as 650 °C the 2 that didn't grow below that, and the 7 that didn't decompose (1 with graphite)."], "members": [{"member": "Al₃Ti(110)", "note": "Any metal from the precursor by itself grows at this compound face's rates, though it would soon cover the face, so such growth may be false. The precursor's carbon has no sink in the model's main runs, so any that stays shuts the face, and limits the growth by assumption. A lack of deposition by the precursor alone, or a window's upper end, is therefore no sign that it's stable. In the other limit, if its carbon can also become graphite with no barrier, which may be too easy, the precursor alone first goes on depositing at 300 °C in rev-vdW-DF2. Only bare C atoms and chains become graphite, so any other fragments can jam the face, and delay that by over 100 K. Growth counts as self-limited at 425 to 475 °C in rev-vdW-DF2, but may not be saturated, since at up to 100 K less the deposit rises steeply with a longer dose. Near or below the simulated amounts of C* and N*, DFT's layers rebuild the face or react, so their saturation is unsure, and a real face may go on reacting.", "rev-vdW-DF2": 0.0, "r²SCAN+rVV10": 0.0, "optB88-vdW": 0.0, "RPBE": 0.0}, {"member": "γ-TiAl(110)", "note": "Any metal from the precursor by itself grows at this compound face's rates, though it would soon cover the face, so such growth may be false. The precursor's carbon has no sink in the model's main runs, so any that stays shuts the face, and limits the growth by assumption. A lack of deposition by the precursor alone, or a window's upper end, is therefore no sign that it's stable. In the other limit, if its carbon can also become graphite with no barrier, which may be too easy, the precursor alone first goes on depositing at 400 °C in rev-vdW-DF2. Only bare C atoms and chains become graphite, so any other fragments can jam the face, and delay that by over 100 K. Near or below the simulated amounts of C* and N*, DFT's layers rebuild the face or react, so their saturation is unsure, and a real face may go on reacting.", "rev-vdW-DF2": 0.0, "r²SCAN+rVV10": 0.0, "optB88-vdW": 0.0, "RPBE": 0.0}], "agreement": {"margin": 25.0, "all methods but RPBE": {"on_each_member's_sign": {"agree": 0, "disagree": 0, "too_close_to_tell": 2}, "on_each_pair's_order": {"agree": 0, "disagree": 0, "too_close_to_tell": 1}}, "all methods": {"on_each_member's_sign": {"agree": 0, "disagree": 0, "too_close_to_tell": 2}, "on_each_pair's_order": {"agree": 0, "disagree": 0, "too_close_to_tell": 1}}, "r²SCAN+rVV10 against rev-vdW-DF2": {"on_each_member's_sign": {"agree": 0, "disagree": 0, "too_close_to_tell": 2}, "on_each_pair's_order": {"agree": 0, "disagree": 0, "too_close_to_tell": 1}, "mean_difference": 0.0, "mean_absolute_difference_as_percent_of_the_mean_size": null, "mean_absolute_difference_in_changes_between_members_as_percent_of_their_mean_size": null}, "optB88-vdW against rev-vdW-DF2": {"on_each_member's_sign": {"agree": 0, "disagree": 0, "too_close_to_tell": 2}, "on_each_pair's_order": {"agree": 0, "disagree": 0, "too_close_to_tell": 1}, "mean_difference": 0.0, "mean_absolute_difference_as_percent_of_the_mean_size": null, "mean_absolute_difference_in_changes_between_members_as_percent_of_their_mean_size": null}, "RPBE against rev-vdW-DF2": {"on_each_member's_sign": {"agree": 0, "disagree": 0, "too_close_to_tell": 2}, "on_each_pair's_order": {"agree": 0, "disagree": 0, "too_close_to_tell": 1}, "mean_difference": 0.0, "mean_absolute_difference_as_percent_of_the_mean_size": null, "mean_absolute_difference_in_changes_between_members_as_percent_of_their_mean_size": null}}}]}